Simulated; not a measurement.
{"subject": "Diffusion of Si in place of Ti, with one Ti vacancy, along the Σ5 (001) twist boundary of TiN (rock salt)", "series": ["Vacancies, alone or with a guest, diffusing along the Σ5 (001) twist boundary of TiN (rock salt), in which the moving element changes", "Diffusion of Si in place of Ti, with one Ti vacancy, along grain boundaries of TiN (rock salt), in which the boundary changes"], "method": "Plane-wave PAW r²SCAN, at a cutoff of 510 eV, with no spin–orbit coupling, zero-point energy, tunnelling or entropy. The periodic cell has 232 sites and one defect, 9.5 Å from its images. Its size is fixed, as are the atoms at its second boundary, 13.0 Å away. The perfect crystal's cell has 128 sites, and meshes that are about as dense. A learned potential proposed the defect's forms and the hops between them, some of several atoms at once, within about 4.5 Å of the boundary. An optimiser of ours then relaxed on r²SCAN's forces the forms that might be lowest, and the forms and saddles of the lowest routes, aiming at 0.03 eV/Å, on 4 k-points and with a Gaussian smearing of 0.25 eV. Those runs had no spin. It passed by those of the host's hops that the potential, corrected by the case's DFT results, put about 0.3 eV or more under their route's top. For some lesser hop it found only a path that stays under the route's top, and no saddle. Hops in which atoms pass from site to site in a ring round the cell were left out. Each relaxed hop was traced from end to end, in steps that move no atom by more than about 1 Å, so a short one may have no points but its ends and its top. No frequencies were calculated. Each energy is a single point on 26 k-points, with a search for lower electronic states, extrapolated from a smearing of 0.15 eV. There the program solves a few k-points and interpolates to the rest, and the search's trials take a coarser mesh. The other methods are such single points on r²SCAN's deciding structures, on 26 k-points, scaled to their own volume of TiN: PBEsol (480 eV, lengths × 0.9931) and RPBE (480 eV, lengths × 1.01). Lengths, charges and moments are r²SCAN's. A route is a chain of hops that carries Si on without end, at least partly along the named direction, and its migration barrier is its highest point over that defect's lowest form. A guest and its vacancy or extra atom travel together, within about half the cell's width, so routes on which they part are left out. Of the host's atoms only Ti was sent from site to site, so forms and routes with antisites weren't sought, though any that turned up count. They could raise or lower the barrier. Each migration barrier counts from the lowest state in its own cell, so where the boundary binds the mover it can have a higher one than the crystal and still carry more.", "known_errors": "In random cases without a gap, a second search, twice as hard and on another potential, changed the easiest direction's value by 0.03 eV on average (2% of the mean value), and by over 0.1 eV in 4 of 32, and the other direction's by 0.02 eV on average (1% of the mean value), and by over 0.1 eV in 3 of 32. In tests, mostly of metals' grain boundaries, a new search in a cell of about twice the area changed the easiest direction's value by 0.15 eV on average (8% of the mean value), and by over 0.1 eV in 7 of 12, and the other direction's by 0.13 eV on average (6% of the mean value), and by over 0.1 eV in 3 of 11. One ordered boundary or interface at 0 K isn't a real one, which is more disordered and has many routes.", "lab_check": "Too few measurements could be compared to pass or fail our migration barriers in conducting compounds. The mean error of r²SCAN was 1.56 eV for 3 loosely measured activation energies of guests in films of TiN (205% of their size, with all of ours too high). Such measurements disagree widely, and a film may have open gaps between its grains.", "clean_boundary": {"method": "r²SCAN", "crystal": "rock salt", "sigma": 5, "disorientation_deg": 36.87, "energy_J_m2": 2.335, "excess_volume_A": 0.51, "roomiest_hole_radius_A": 2.26, "roomiest_hole_radius_in_the_bulk_A": 1.83, "repeat_in_coincidence_cells": 1, "found_by": "A search of 3,110 trials on interatomic potentials, ranked by the learned PET-MAD, varied the grains' slide, the boundary's number of atoms and its repeat, at the crystal's composition. r²SCAN relaxed the lowest candidates, and this is the lowest of those that ended soundly, or the simplest that ties with it.", "parted_faces": "That work of separation is to the faces that its cut leaves. "}, "in_the_perfect_crystal": [{"defect": "Si in place of Ti, with one Ti vacancy", "searched": {"PET-MAD": {"starts": 20, "forms": 7, "paths": 37}, "r²SCAN": {"forms": 3, "paths": 2}}, "forms": [{"form": "A", "Si": {"neighbours_A": {"N": [1.85, 1.93, 1.97, 1.98, 1.98, 1.98]}, "next_atom_beyond_those_A": 3.0, "Voronoi_volume_A3": 7.4, "from_the_nearest_Ti_site_A": 0.01, "Bader_charge_e": 3.08}, "emptiest_Ti_site_before_it_was_emptied": {"neighbours_A": {"N": [2.12, 2.12, 2.12, 2.12, 2.12, 2.12]}, "next_atom_beyond_those_A": 2.99, "Voronoi_volume_A3": 9.5}, "nearest_atom_to_that_site_now_A": 2.16, "Si_to_that_A": 4.23, "over_the_lowest_form_eV": {"r²SCAN": 0.0}}, {"form": "B", "Si": {"neighbours_A": {"N": [1.86, 1.86, 1.95, 1.95, 2.11, 2.14]}, "next_atom_beyond_those_A": 2.9, "Voronoi_volume_A3": 7.7, "from_the_nearest_Ti_site_A": 0.18, "Bader_charge_e": 3.04}, "emptiest_Ti_site_before_it_was_emptied": {"neighbours_A": {"N": [2.12, 2.12, 2.12, 2.12, 2.12, 2.12]}, "next_atom_beyond_those_A": 2.99, "Voronoi_volume_A3": 9.5}, "nearest_atom_to_that_site_now_A": 2.17, "Si_to_that_A": 2.82, "over_the_lowest_form_eV": {"r²SCAN": 0.41}}], "main_hops": [{"hop": 1, "between_forms": ["B", "B"], "atoms_that_move_A": [["Ti", 2.9]], "Ti_at_the_top": {"neighbours_A": {"N": [1.83, 1.94, 2.07, 2.07]}, "next_atom_beyond_those_A": 2.4, "Voronoi_volume_A3": 10.8, "Bader_charge_e": 1.82}, "top_over_its_two_ends_eV": {"r²SCAN": [3.29, 3.29]}, "top_over_the_lowest_form_eV": {"r²SCAN": 3.7}}], "lowest_route_in_any_direction": {"hops_in_a_repeat": 5, "repeat_A": 3.0, "highest_hop": 1, "migration_barrier_eV": {"r²SCAN": 3.7, "PBEsol": 3.97, "RPBE": 3.32}}}], "at_the_boundary": [{"defect": "Si in place of Ti, with one Ti vacancy", "searched": {"PET-MAD": {"starts": 214, "forms": 230, "paths": 882}, "r²SCAN": {"forms": 21, "paths": 18, "further_tops_looked_at": 11}}, "forms": [{"form": "A", "Si": {"height_A": 0.51, "neighbours_A": {"N": [1.73, 1.73, 1.77, 1.77]}, "next_atom_beyond_those_A": 2.67, "Voronoi_volume_A3": 8.7, "from_the_nearest_Ti_site_A": 0.34, "Bader_charge_e": 3.14}, "emptiest_Ti_site_before_it_was_emptied": {"height_A": 2.38, "neighbours_A": {"N": [2.01, 2.11, 2.11, 2.11, 2.11]}, "next_atom_beyond_those_A": 2.92, "Voronoi_volume_A3": 11.8}, "nearest_atom_to_that_site_now_A": 2.08, "Si_to_that_A": 3.06, "over_the_lowest_form_eV": {"r²SCAN": 0.0}}, {"form": "B", "Si": {"height_A": 0.44, "neighbours_A": {"N": [1.72, 1.72, 1.76, 1.83]}, "next_atom_beyond_those_A": 2.64, "Voronoi_volume_A3": 8.5, "from_the_nearest_Ti_site_A": 0.26, "Bader_charge_e": 3.13}, "emptiest_Ti_site_before_it_was_emptied": {"height_A": 2.38, "neighbours_A": {"N": [2.01, 2.11, 2.11, 2.11, 2.11]}, "next_atom_beyond_those_A": 2.92, "Voronoi_volume_A3": 11.8}, "nearest_atom_to_that_site_now_A": 2.08, "Si_to_that_A": 4.89, "over_the_lowest_form_eV": {"r²SCAN": 0.33}}, {"form": "C", "Si": {"height_A": 0.2, "neighbours_A": {"N": [1.72, 1.73, 1.77, 1.83]}, "next_atom_beyond_those_A": 2.64, "Voronoi_volume_A3": 8.5, "from_the_nearest_Ti_site_A": 0.43, "Bader_charge_e": 3.12}, "emptiest_Ti_site_before_it_was_emptied": {"height_A": 0.18, "neighbours_A": {"N": [1.93, 1.97, 2.04, 2.12, 2.28]}, "next_atom_beyond_those_A": 2.76, "Voronoi_volume_A3": 10.9}, "nearest_atom_to_that_site_now_A": 2.04, "Si_to_that_A": 3.57, "over_the_lowest_form_eV": {"r²SCAN": 0.68}}, {"form": "D", "Si": {"height_A": 0.59, "neighbours_A": {"N": [1.71, 1.74, 1.81]}, "next_atom_beyond_those_A": 2.46, "Voronoi_volume_A3": 11.0, "from_the_nearest_Ti_site_A": 1.08, "Bader_charge_e": 2.11}, "emptiest_Ti_site_before_it_was_emptied": {"height_A": 0.18, "neighbours_A": {"N": [1.93, 1.97, 2.04, 2.12, 2.28]}, "next_atom_beyond_those_A": 2.76, "Voronoi_volume_A3": 10.9}, "nearest_atom_to_that_site_now_A": 2.01, "Si_to_that_A": 2.87, "over_the_lowest_form_eV": {"r²SCAN": 1.01}}, {"form": "E", "Si": {"height_A": 0.61, "neighbours_A": {"N": [1.71, 1.75, 1.82]}, "next_atom_beyond_those_A": 2.44, "Voronoi_volume_A3": 11.0, "from_the_nearest_Ti_site_A": 1.07, "Bader_charge_e": 2.11}, "emptiest_Ti_site_before_it_was_emptied": {"height_A": 0.18, "neighbours_A": {"N": [1.93, 1.97, 2.04, 2.12, 2.28]}, "next_atom_beyond_those_A": 2.76, "Voronoi_volume_A3": 10.9}, "nearest_atom_to_that_site_now_A": 1.98, "Si_to_that_A": 2.87, "over_the_lowest_form_eV": {"r²SCAN": 1.14}}], "main_hops": [{"hop": 1, "between_forms": ["E", "D"], "atoms_that_move_A": [["Si", 2.05]], "Si_at_the_top": {"height_A": 0.12, "neighbours_A": {"N": [1.7]}, "next_atom_beyond_those_A": 2.36, "Voronoi_volume_A3": 13.1, "Bader_charge_e": 0.91}, "top_over_its_two_ends_eV": {"r²SCAN": [1.0, 1.13]}, "top_over_the_lowest_form_eV": {"r²SCAN": 2.14}}, {"hop": 2, "between_forms": ["one that isn't listed", "one that isn't listed"], "atoms_that_move_A": [["Ti", 2.02]], "Ti_at_the_top": {"height_A": 0.93, "neighbours_A": {"N": [1.92, 2.01, 2.27]}, "next_atom_beyond_those_A": 2.64, "Voronoi_volume_A3": 13.0, "Bader_charge_e": 1.76, "moment_muB": 0.47}, "top_over_the_lowest_form_eV": {"r²SCAN": 2.18}}, {"hop": 3, "between_forms": ["B", "C"], "atoms_that_move_A": [["Ti", 3.45]], "Ti_at_the_top": {"height_A": 1.16, "neighbours_A": {"N": [1.92, 2.01, 2.28]}, "next_atom_beyond_those_A": 2.63, "Voronoi_volume_A3": 13.1, "Bader_charge_e": 1.75, "moment_muB": 0.53}, "top_over_its_two_ends_eV": {"r²SCAN": [1.89, 1.54]}, "top_over_the_lowest_form_eV": {"r²SCAN": 2.22}}], "lowest_route_along_[310]": {"hops_in_a_repeat": 27, "repeat_A": {"[310]": 6.69, "[-130]": 0.0}, "highest_hop": 3, "migration_barrier_eV": {"r²SCAN": 2.22, "PBEsol": 2.1, "RPBE": 2.14}}, "lowest_route_along_[-130]": {"hops_in_a_repeat": 27, "repeat_A": {"[310]": 0.0, "[-130]": 6.69}, "highest_hop": 3, "migration_barrier_eV": {"r²SCAN": 2.22, "PBEsol": 2.1, "RPBE": 2.14}}}], "result": {"in the perfect crystal": {"migration_barrier_eV": {"r²SCAN": 3.7, "PBEsol": 3.97, "RPBE": 3.32}}, "along [310]": {"migration_barrier_eV": {"r²SCAN": 2.22, "PBEsol": 2.1, "RPBE": 2.14}}, "along [-130]": {"migration_barrier_eV": {"r²SCAN": 2.22, "PBEsol": 2.1, "RPBE": 2.14}}, "segregation_energy_eV_negative_if_bound": {"r²SCAN": -2.23, "PBEsol": -2.08, "RPBE": -2.0}, "easiest_top_over_the_lowest_state_in_the_perfect_crystal_eV": {"r²SCAN": -0.01, "PBEsol": 0.02, "RPBE": 0.14}, "easiest_direction_less_the_perfect_crystal_eV": {"r²SCAN": -1.49, "PBEsol": -1.87, "RPBE": -1.18}, "agreement": "The methods agree on the sign. In r²SCAN, PBEsol and RPBE the migration barrier is lower along the boundary. They span 0.69 eV, or 37% of the largest.", "with_the_segregation_energy_counted": {"about": "That difference plus the segregation energy is the change in the activation energy of the flux that this defect carries, while it's dilute and in equilibrium with the perfect crystal. A strongly bound one soon fills its sites, and then gains less. Another defect may carry more.", "easiest_direction_less_the_perfect_crystal_eV": {"r²SCAN": -3.72, "PBEsol": -3.95, "RPBE": -3.18}, "agreement": "The methods agree on the sign. In r²SCAN, PBEsol and RPBE that flux has a lower activation energy along the boundary. They span 0.77 eV, or 19% of the largest."}, "log10_rates": {"about": "The common logarithm of (kT/h) exp(−E/kT), per second, with that migration barrier as E. The prefactor is assumed, and entropies and correlation are left out, so it may be off by a few powers of ten. It's for a defect that is already there.", "at_100_C": {"easiest direction": {"r²SCAN": -17.1, "PBEsol": -15.5, "RPBE": -16.0, "spread": 1.6}, "perfect crystal": {"r²SCAN": -37.1, "PBEsol": -40.7, "RPBE": -31.9, "spread": 8.8}}, "at_400_C": {"easiest direction": {"r²SCAN": -3.5, "PBEsol": -2.6, "RPBE": -2.9, "spread": 0.9}, "perfect crystal": {"r²SCAN": -14.6, "PBEsol": -16.6, "RPBE": -11.7, "spread": 4.9}}}}, "structures": {"of": "Si in place of Ti, with one Ti vacancy, at the boundary, relaxed in r²SCAN", "cell_A": [[6.6917, 6.6917, 0.0], [-6.6917, 6.6917, 0.0], [0.0, 0.0, 25.5647]], "boundary_at_z_A": 12.78, "symbols": "N N N N N N N N Ti Ti Ti Ti Ti Ti Ti Ti N N N N N N N N N N N N N N N N N N N N N N N N N N N N N N N N N N N N N N N N N N N N N N N N N N N N N N N N N N N N N N N N N N N N N N N N N N N N N N N N N N N N N N N N N N N N N N N N N N N N N N N N N N N N Ti Ti Ti Ti Ti Ti Ti Ti Ti Ti Ti Ti Ti Ti Ti Ti Ti Ti Ti Ti Ti Ti Ti Ti Ti Ti Ti Ti Ti Ti Ti Ti Ti Ti Ti Ti Ti Ti Ti Ti Ti Ti Ti Ti Ti Ti Ti Ti Ti Ti Ti Ti Ti Ti Ti Ti Ti Ti Ti Ti Ti Ti Ti Ti Ti Ti Ti Ti Ti Ti Ti Ti Ti Ti Ti Ti Ti Ti Ti Ti Ti Ti Ti Ti Ti Ti Ti Ti Ti Ti Ti Ti Ti Ti Ti Ti Ti Ti Ti Ti Ti Ti Ti Ti Ti Ti Si", "lowest_form_A": [[5.81, 4.45, 25.47], [4.45, 0.88, 25.47], [2.24, 5.81, 25.47], [0.88, 2.24, 25.47], [5.81, 11.14, 25.47], [4.45, 7.57, 25.47], [2.24, 12.5, 25.47], [0.88, 8.94, 25.47], [2.42, 1.08, 25.5], [5.61, 2.42, 25.5], [1.08, 4.27, 25.5], [4.27, 5.61, 25.5], [2.42, 7.77, 25.5], [5.61, 9.11, 25.5], [1.08, 10.96, 25.5], [4.27, 12.3, 25.5], [5.35, 2.67, 2.03], [4.02, 5.35, 2.03], [1.34, 4.02, 2.03], [2.67, 1.34, 2.03], [0.0, -0.0, 2.1], [3.35, 3.34, 4.13], [0.68, 2.01, 4.16], [4.68, 0.67, 4.16], [6.02, 4.68, 4.16], [2.01, 6.02, 4.16], [0.0, -0.0, 6.28], [1.34, 4.02, 6.29], [5.35, 2.67, 6.28], [2.68, 1.34, 6.28], [4.02, 5.35, 6.28], [6.02, 4.67, 8.38], [2.02, 6.01, 8.4], [0.68, 2.02, 8.4], [4.67, 0.67, 8.41], [3.35, 3.34, 8.33], [0.0, -0.0, 10.45], [1.23, 4.08, 10.53], [2.61, 1.23, 10.52], [5.46, 2.62, 10.52], [4.09, 5.46, 10.51], [0.99, 2.37, 12.65], [2.57, 5.56, 12.68], [4.32, 1.03, 12.65], [5.49, 4.46, 12.64], [2.0, 0.68, 14.79], [0.7, 4.69, 14.77], [4.68, 6.02, 14.93], [6.0, 2.03, 14.79], [3.35, 3.36, 14.84], [0.0, 0.0, 16.93], [5.35, 4.02, 16.94], [2.67, 5.36, 16.93], [1.33, 2.68, 16.92], [4.02, 1.34, 16.92], [3.34, 3.35, 19.05], [2.01, 0.68, 19.04], [4.68, 6.02, 19.07], [6.02, 2.01, 19.04], [0.67, 4.68, 19.04], [1.33, 2.68, 21.16], [4.02, 1.34, 21.16], [5.36, 4.02, 21.17], [2.67, 5.36, 21.17], [-0.0, 0.0, 21.17], [3.34, 3.35, 23.24], [4.67, 6.0, 23.29], [5.99, 2.02, 23.29], [2.02, 0.7, 23.29], [0.69, 4.67, 23.29], [5.35, 9.36, 2.03], [4.02, 12.04, 2.03], [1.34, 10.71, 2.03], [2.67, 8.03, 2.03], [0.0, 6.69, 2.1], [3.35, 10.04, 4.16], [0.68, 8.7, 4.16], [4.68, 7.36, 4.16], [6.02, 11.37, 4.16], [2.01, 12.71, 4.16], [-0.0, 6.69, 6.29], [1.34, 10.7, 6.27], [5.36, 9.36, 6.27], [2.68, 8.02, 6.28], [4.02, 12.05, 6.28], [6.02, 11.38, 8.4], [2.01, 12.71, 8.39], [0.67, 8.69, 8.4], [4.7, 7.35, 8.38], [3.35, 10.03, 8.39], [-0.0, 6.69, 10.49], [1.32, 10.7, 10.52], [2.7, 8.01, 10.54], [5.38, 9.36, 10.53], [4.01, 12.07, 10.52], [1.02, 9.04, 12.66], [2.35, 12.36, 12.66], [4.53, 7.32, 12.58], [5.68, 11.0, 12.66], [2.01, 7.36, 14.77], [0.66, 11.38, 14.78], [4.68, 12.7, 14.78], [5.99, 8.69, 14.79], [3.33, 10.05, 14.84], [-0.0, 6.69, 16.91], [5.35, 10.71, 16.91], [2.67, 12.05, 16.92], [1.33, 9.36, 16.92], [4.01, 8.03, 16.94], [3.34, 10.04, 19.04], [2.0, 7.37, 19.04], [4.68, 12.71, 19.03], [6.02, 8.7, 19.04], [0.67, 11.38, 19.04], [1.33, 9.37, 21.16], [4.01, 8.03, 21.17], [5.35, 10.71, 21.16], [2.67, 12.05, 21.16], [-0.0, 6.69, 21.16], [3.34, 10.04, 23.24], [4.67, 12.69, 23.29], [5.99, 8.72, 23.29], [2.02, 7.39, 23.29], [0.7, 11.36, 23.29], [6.02, 4.71, 2.03], [1.99, 6.02, 2.03], [4.7, 0.67, 2.03], [0.67, 1.98, 2.03], [3.35, 3.34, 2.15], [1.33, 4.04, 4.13], [5.37, 2.65, 4.13], [4.04, 5.37, 4.13], [2.66, 1.32, 4.13], [0.0, -0.0, 4.19], [4.68, 0.68, 6.29], [2.02, 6.01, 6.3], [3.35, 3.34, 6.21], [6.02, 4.67, 6.3], [0.68, 2.02, 6.28], [0.02, 0.0, 8.39], [5.31, 2.66, 8.46], [1.39, 4.01, 8.46], [2.67, 1.39, 8.47], [4.02, 5.29, 8.43], [0.78, 2.08, 10.51], [4.64, 0.77, 10.52], [1.98, 5.96, 10.47], [5.99, 4.6, 10.45], [1.0, 4.32, 12.62], [5.67, 2.4, 12.61], [2.35, 0.98, 12.62], [5.32, 4.08, 14.83], [4.04, 1.35, 14.79], [2.68, 5.35, 14.84], [1.34, 2.65, 14.8], [-0.05, -0.0, 14.96], [3.34, 3.34, 16.94], [2.02, 0.7, 16.9], [6.0, 2.03, 16.9], [0.69, 4.67, 16.9], [4.66, 6.0, 16.98], [1.33, 2.68, 19.04], [5.36, 4.01, 19.04], [0.0, 0.0, 19.05], [2.67, 5.36, 19.04], [4.01, 1.34, 19.04], [4.66, 6.0, 21.17], [0.69, 4.67, 21.17], [5.99, 2.03, 21.17], [2.03, 0.7, 21.17], [3.34, 3.35, 21.18], [-0.0, 0.0, 23.15], [1.32, 2.62, 23.26], [2.62, 5.37, 23.27], [4.07, 1.32, 23.26], [5.37, 4.07, 23.27], [6.02, 11.4, 2.03], [1.99, 12.71, 2.03], [4.71, 7.37, 2.03], [0.68, 8.68, 2.04], [3.35, 10.04, 2.14], [1.33, 10.72, 4.14], [5.37, 9.35, 4.14], [4.04, 12.06, 4.14], [2.66, 8.01, 4.14], [0.0, 6.69, 4.2], [4.69, 7.36, 6.3], [2.01, 12.71, 6.29], [3.35, 10.04, 6.27], [6.02, 11.37, 6.29], [0.67, 8.7, 6.28], [0.01, 6.69, 8.41], [5.39, 9.37, 8.4], [1.3, 10.69, 8.4], [2.68, 8.0, 8.41], [4.02, 12.08, 8.4], [3.33, 10.04, 10.38], [0.77, 8.68, 10.55], [4.73, 7.46, 10.43], [2.0, 12.62, 10.49], [5.92, 11.37, 10.5], [4.35, 12.4, 12.67], [0.92, 11.07, 12.66], [5.69, 8.96, 12.66], [2.42, 7.65, 12.67], [5.35, 10.72, 14.78], [4.04, 7.99, 14.85], [2.63, 12.04, 14.8], [1.33, 9.34, 14.76], [0.0, 6.69, 14.92], [3.34, 10.04, 16.91], [2.01, 7.39, 16.9], [6.0, 8.73, 16.91], [0.69, 11.35, 16.9], [4.66, 12.69, 16.89], [1.33, 9.37, 19.05], [5.36, 10.71, 19.04], [-0.0, 6.69, 19.05], [2.67, 12.05, 19.05], [4.01, 8.03, 19.05], [4.66, 12.69, 21.17], [0.69, 11.36, 21.18], [6.0, 8.72, 21.18], [2.02, 7.39, 21.18], [3.34, 10.04, 21.18], [-0.0, 6.69, 23.15], [1.31, 9.32, 23.26], [2.62, 12.07, 23.26], [4.07, 8.01, 23.26], [5.37, 10.76, 23.26], [4.25, 5.6, 12.27]], "top_of_the_easiest_route_A": [[5.81, 4.45, 25.47], [4.45, 0.88, 25.47], [2.24, 5.81, 25.47], [0.88, 2.24, 25.47], [5.81, 11.14, 25.47], [4.45, 7.57, 25.47], [2.24, 12.5, 25.47], [0.88, 8.94, 25.47], [2.42, 1.08, 25.5], [5.61, 2.42, 25.5], [1.08, 4.27, 25.5], [4.27, 5.61, 25.5], [2.42, 7.77, 25.5], [5.61, 9.11, 25.5], [1.08, 10.96, 25.5], [4.27, 12.3, 25.5], [5.34, 2.68, 2.04], [4.02, 5.35, 2.04], [1.34, 4.03, 2.03], [2.67, 1.35, 2.04], [-0.0, 0.01, 2.11], [3.34, 3.35, 4.16], [0.67, 2.02, 4.16], [4.68, 0.68, 4.17], [6.01, 4.69, 4.16], [2.0, 6.03, 4.16], [-0.01, 0.01, 6.29], [1.33, 4.03, 6.27], [5.35, 2.69, 6.28], [2.66, 1.35, 6.29], [4.01, 5.37, 6.25], [6.0, 4.71, 8.4], [1.99, 6.05, 8.39], [0.65, 2.02, 8.43], [4.67, 0.68, 8.41], [3.33, 3.35, 8.4], [-0.05, 0.03, 10.52], [1.3, 4.04, 10.52], [2.64, 1.32, 10.52], [5.34, 2.71, 10.55], [3.98, 5.4, 10.4], [1.19, 2.44, 12.71], [2.65, 5.48, 12.73], [4.28, 1.13, 12.69], [5.53, 4.58, 12.66], [2.03, 0.64, 14.8], [0.68, 4.65, 14.76], [4.67, 6.0, 14.75], [6.02, 1.99, 14.8], [3.36, 3.34, 14.88], [0.02, -0.02, 16.93], [5.37, 4.0, 16.94], [2.68, 5.34, 16.94], [1.35, 2.65, 16.94], [4.04, 1.32, 16.93], [3.36, 3.33, 19.06], [2.02, 0.65, 19.05], [4.7, 6.0, 19.04], [6.03, 1.99, 19.04], [0.68, 4.66, 19.04], [1.34, 2.66, 21.17], [4.03, 1.32, 21.16], [5.37, 4.0, 21.16], [2.68, 5.34, 21.16], [0.01, -0.02, 21.17], [3.36, 3.34, 23.24], [4.68, 5.99, 23.29], [6.0, 2.01, 23.29], [2.03, 0.69, 23.29], [0.7, 4.66, 23.29], [5.35, 9.37, 2.03], [4.02, 12.05, 2.03], [1.34, 10.72, 2.03], [2.67, 8.04, 2.03], [-0.0, 6.7, 2.1], [3.34, 10.05, 4.13], [0.67, 8.71, 4.17], [4.68, 7.38, 4.16], [6.01, 11.38, 4.16], [2.0, 12.72, 4.17], [-0.01, 6.71, 6.29], [1.33, 10.72, 6.29], [5.34, 9.38, 6.26], [2.66, 8.05, 6.28], [4.01, 12.05, 6.28], [6.02, 11.39, 8.38], [2.0, 12.72, 8.42], [0.66, 8.74, 8.42], [4.66, 7.38, 8.4], [3.33, 10.06, 8.33], [-0.02, 6.72, 10.5], [1.2, 10.8, 10.54], [2.64, 8.03, 10.57], [5.39, 9.35, 10.41], [4.06, 12.01, 10.56], [1.04, 9.12, 12.67], [2.53, 12.2, 12.69], [4.32, 7.58, 12.64], [5.57, 10.9, 12.58], [2.03, 7.34, 14.78], [0.69, 11.37, 14.8], [4.71, 12.67, 14.8], [6.05, 8.66, 14.88], [3.38, 10.01, 14.78], [0.01, 6.67, 16.91], [5.37, 10.68, 16.9], [2.69, 12.02, 16.92], [1.36, 9.34, 16.91], [4.04, 8.01, 16.91], [3.36, 10.02, 19.04], [2.02, 7.35, 19.04], [4.7, 12.69, 19.04], [6.03, 8.68, 19.06], [0.69, 11.36, 19.04], [1.34, 9.35, 21.16], [4.03, 8.01, 21.16], [5.37, 10.7, 21.16], [2.68, 12.03, 21.16], [0.01, 6.68, 21.16], [3.36, 10.03, 23.24], [4.68, 12.68, 23.29], [6.0, 8.7, 23.29], [2.03, 7.38, 23.29], [0.7, 11.35, 23.29], [6.01, 4.71, 2.03], [1.98, 6.02, 2.03], [4.7, 0.68, 2.03], [0.68, 1.99, 2.03], [3.34, 3.35, 2.14], [1.32, 4.04, 4.13], [5.36, 2.67, 4.14], [4.03, 5.38, 4.14], [2.65, 1.33, 4.14], [-0.01, 0.01, 4.19], [4.67, 0.68, 6.3], [2.0, 6.05, 6.3], [3.34, 3.36, 6.28], [6.02, 4.7, 6.3], [0.67, 2.02, 6.29], [0.0, 0.03, 8.41], [5.36, 2.69, 8.44], [1.3, 4.01, 8.4], [2.65, 1.31, 8.43], [4.0, 5.41, 8.35], [3.3, 3.38, 10.38], [0.69, 2.04, 10.6], [4.68, 0.76, 10.51], [2.03, 5.96, 10.45], [5.87, 4.75, 10.49], [0.93, 4.31, 12.67], [5.66, 2.44, 12.66], [2.32, 0.92, 12.69], [5.39, 4.0, 14.85], [4.03, 1.37, 14.82], [2.61, 5.26, 14.86], [1.33, 2.61, 14.78], [0.03, 0.04, 14.95], [3.36, 3.32, 16.96], [2.04, 0.67, 16.91], [6.02, 2.01, 16.9], [0.69, 4.64, 16.9], [4.67, 5.99, 16.92], [1.35, 2.66, 19.06], [5.37, 4.0, 19.04], [0.02, -0.02, 19.05], [2.69, 5.34, 19.03], [4.03, 1.32, 19.04], [4.67, 5.98, 21.18], [0.7, 4.66, 21.18], [6.01, 2.01, 21.18], [2.04, 0.68, 21.18], [3.36, 3.34, 21.17], [0.01, -0.01, 23.15], [1.32, 2.61, 23.26], [2.63, 5.36, 23.27], [4.08, 1.31, 23.27], [5.38, 4.06, 23.27], [6.02, 11.4, 2.03], [1.98, 12.71, 2.03], [4.7, 7.37, 2.02], [0.67, 8.68, 2.04], [3.34, 10.05, 2.14], [1.32, 10.74, 4.13], [5.36, 9.36, 4.14], [4.03, 12.07, 4.14], [2.65, 8.03, 4.13], [-0.01, 6.7, 4.19], [4.66, 7.38, 6.29], [2.0, 12.72, 6.3], [3.33, 10.05, 6.21], [6.01, 11.39, 6.3], [0.66, 8.72, 6.29], [-0.01, 6.73, 8.42], [5.29, 9.37, 8.38], [1.36, 10.73, 8.46], [2.66, 8.11, 8.47], [4.0, 12.01, 8.44], [0.75, 8.8, 10.55], [4.66, 7.42, 10.53], [2.06, 12.62, 10.52], [6.0, 11.4, 10.44], [4.47, 12.52, 12.74], [0.93, 11.12, 12.68], [4.05, 10.0, 11.63], [2.27, 7.57, 12.66], [5.42, 10.63, 14.74], [4.08, 8.08, 14.8], [2.69, 11.97, 14.81], [1.34, 9.33, 14.76], [0.0, 6.7, 14.9], [3.38, 10.0, 16.93], [2.03, 7.36, 16.88], [6.02, 8.7, 16.97], [0.72, 11.34, 16.9], [4.69, 12.67, 16.89], [1.35, 9.35, 19.05], [5.37, 10.69, 19.04], [0.01, 6.67, 19.06], [2.69, 12.02, 19.04], [4.02, 8.01, 19.02], [4.68, 12.67, 21.17], [0.7, 11.34, 21.17], [6.01, 8.7, 21.17], [2.04, 7.37, 21.17], [3.36, 10.02, 21.18], [0.01, 6.68, 23.15], [1.33, 9.31, 23.26], [2.63, 12.06, 23.26], [4.08, 8.0, 23.27], [5.38, 10.75, 23.27], [4.37, 5.85, 12.96]]}, "run_times": ["search for forms and paths on the learned potential PET-MAD (231 atoms): 8,759 s on 16 vCPUs (AMD EPYC).", "r²SCAN relaxations of forms, paths and saddles in the DFT code, 14 runs (231 atoms): 28 to 176 s each on one H100.", "force constants on the learned potential PET-MAD, from which DFT's optimiser starts, 10 runs (231 atoms): 93 to 554 s each on 8 vCPUs (AMD EPYC, Intel Xeon).", "search for forms and paths on the learned potential PET-MAD, 12 runs (127 to 231 atoms): 2 to 769 s each on 8 vCPUs (AMD EPYC, Intel Xeon).", "r²SCAN single point, with a search for lower electronic states, in the DFT code, 9 runs (231 to 232 atoms): 58 to 108 s each on one H100.", "PBEsol stresses of the perfect crystal, for its lattice, in the DFT code (2 atoms): 5 s on 16 vCPUs (AMD EPYC).", "PBEsol single point, with a search for lower electronic states, in the DFT code, 4 runs (231 to 232 atoms): 38 to 44 s each on one H100.", "RPBE stresses of the perfect crystal, for its lattice, in the DFT code (2 atoms): 5 s on 16 vCPUs (AMD EPYC).", "RPBE single point, with a search for lower electronic states, in the DFT code, 4 runs (231 to 232 atoms): 39 to 44 s each on one H100.", "r²SCAN relaxations of forms, paths and saddles in the DFT code, 6 runs (127 atoms): 320 to 1,824 s each on 8 vCPUs (AMD EPYC).", "r²SCAN single point, with a search for lower electronic states, in the DFT code, 4 runs (127 to 128 atoms): 266 to 416 s each on 16 vCPUs (AMD EPYC).", "PBEsol single point, with a search for lower electronic states, in the DFT code, 2 runs (127 atoms): 20 to 23 s each on one H200.", "RPBE single point, with a search for lower electronic states, in the DFT code, 2 runs (127 atoms): 18 to 23 s each on one H200.", "PBEsol single point, with a search for lower electronic states, in the DFT code (128 atoms): 151 s on 16 vCPUs (AMD EPYC).", "RPBE single point, with a search for lower electronic states, in the DFT code (128 atoms): 141 s on 16 vCPUs (AMD EPYC)."]}